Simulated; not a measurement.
{"material": "amorphous Si₅₀Ta₄₄Ti₆ oxynitride with 10% N", "family": "silicate, aluminate and oxynitride glasses", "design": {"Al": 0, "Mg": 0, "Sr": 0, "La": 0, "Y": 0, "Sc": 0, "Ta": 44, "Ti": 6, "nitrogen": 10}, "nominal_atomic_percent": {"Si": 16.05, "Ta": 14.13, "Ti": 1.93, "O": 61.1, "N": 6.79}, "method": "One small cell of this glass, which a learned potential quenched from the melt. r²SCAN in the DFT code relaxed the atoms without spin, in a cell whose volume the potential had set, and HSE06 was run on the result. A gap lies between a cell's highest filled and lowest empty levels at Γ, so tail and defect states count. The formation energy is from the elements' crystals and O₂ and N₂ molecules, with no correction. The quench is many orders of magnitude faster than any real melt's, and the glass has no hydrogen or pores, so a deposited film may be denser or lighter. This composition may crystallise, unmix or lose nitrogen when it is really melted.", "check_against_measurements": "None of these values has been checked against measurements.", "atoms_in_the_cell": {"N": 6, "O": 49, "Si": 13, "Ta": 12, "Ti": 1}, "shows_crystalline_order": false, "formation_energy_ev_per_atom": -2.683, "r2scan_gap_ev": 3.128, "hse06_gap_ev": 4.113, "relaxation": {"converged": true, "steps": 7, "energy_change_ev": -0.224, "largest_force_left_ev_per_angstrom": 0.052}, "structure_from_the_learned_potential": {"cubic_cell_side_angstrom": 10.791, "positions_angstrom": {"N": [[7.572, 8.518, 9.67], [6.649, 6.353, 8.343], [10.14, 9.143, 10.774], [6.755, 8.837, 4.294], [4.005, 0.797, 2.259], [0.186, 1.501, 10.583]], "O": [[6.932, 4.682, 10.724], [2.438, 1.351, 5.1], [0.647, 7.019, 6.614], [0.048, 9.429, 2.678], [10.615, 1.796, 6.125], [1.34, 0.642, 8.112], [6.553, 6.529, 5.292], [9.642, 3.309, 3.713], [4.379, 8.104, 5.638], [4.536, 2.869, 4.31], [0.52, 5.61, 3.57], [4.801, 1.784, 7.889], [8.91, 6.164, 9.778], [2.226, 9.496, 6.57], [5.612, 9.676, 0.602], [4.095, 6.684, 0.095], [5.454, 4.267, 6.736], [2.845, 3.542, 6.313], [8.258, 2.421, 0.203], [3.407, 8.535, 1.811], [8.397, 0.375, 4.784], [3.861, 0.552, 10.045], [4.955, 8.589, 9.17], [5.735, 2.411, 10.234], [2.841, 5.94, 2.333], [5.776, 0.586, 4.766], [10.216, 3.732, 1.232], [3.247, 6.907, 7.784], [9.95, 6.459, 1.369], [5.323, 6.789, 2.466], [9.04, 7.85, 7.42], [6.332, 0.064, 9.173], [2.61, 2.834, 9.106], [2.772, 5.979, 5.002], [6.914, 0.375, 2.654], [0.097, 10.193, 5.164], [4.423, 4.798, 9.084], [7.916, 4.162, 8.243], [6.624, 8.644, 7.006], [8.111, 5.618, 3.199], [1.93, 10.499, 0.424], [1.631, 8.217, 4.356], [7.817, 7.989, 1.738], [9.789, 7.866, 4.751], [2.194, 3.728, 3.749], [9.001, 5.688, 6.098], [9.737, 1.05, 1.901], [6.249, 3.007, 1.936], [7.839, 3.188, 5.785]], "Si": [[7.618, 5.288, 9.368], [9.784, 2.232, 0.757], [7.558, 7.859, 8.1], [2.128, 5.358, 3.672], [5.209, 1.187, 9.34], [6.178, 9.41, 9.897], [6.812, 3.111, 0.421], [9.864, 7.074, 6.224], [5.971, 8.077, 5.645], [3.013, 2.863, 4.831], [7.023, 10.521, 4.15], [3.881, 6.982, 1.684], [0.182, 8.885, 4.191]], "Ta": [[7.233, 4.858, 6.564], [9.169, 2.107, 5.03], [4.588, 6.705, 9.041], [0.079, 10.461, 1.049], [3.809, 10.246, 1.021], [5.443, 1.636, 3.118], [2.488, 7.613, 6.028], [6.99, 7.17, 3.193], [1.325, 0.339, 6.241], [9.843, 5.022, 2.586], [8.963, 7.716, 0.196], [3.95, 3.469, 7.827]], "Ti": [[1.827, 1.283, 9.732]]}}, "structure_relaxed_by_dft": {"cubic_cell_side_angstrom": 10.791, "positions_angstrom": {"N": [[7.576, 8.528, 9.694], [6.655, 6.356, 8.336], [10.109, 9.164, 0.012], [6.743, 8.839, 4.291], [3.97, 0.758, 2.228], [0.23, 1.496, 10.624]], "O": [[7.001, 4.648, 10.7], [2.422, 1.353, 5.092], [0.66, 7.1, 6.619], [0.08, 9.48, 2.725], [10.612, 1.825, 6.122], [1.271, 0.599, 8.143], [6.547, 6.539, 5.311], [9.63, 3.293, 3.734], [4.383, 8.094, 5.669], [4.521, 2.832, 4.257], [0.516, 5.619, 3.567], [4.834, 1.801, 7.867], [8.922, 6.215, 9.77], [2.292, 9.553, 6.54], [5.601, 9.721, 0.576], [4.067, 6.659, 0.111], [5.487, 4.274, 6.743], [2.881, 3.539, 6.315], [8.275, 2.362, 0.118], [3.445, 8.52, 1.847], [8.386, 0.404, 4.71], [3.86, 0.55, 10.017], [4.966, 8.555, 9.19], [5.74, 2.392, 10.219], [2.834, 5.931, 2.351], [5.768, 0.608, 4.726], [10.147, 3.731, 1.238], [3.203, 6.902, 7.83], [9.884, 6.458, 1.41], [5.323, 6.737, 2.467], [9.043, 7.895, 7.429], [6.323, 0.05, 9.122], [2.619, 2.805, 9.072], [2.759, 6.001, 5.022], [6.871, 0.345, 2.593], [0.093, 10.192, 5.234], [4.474, 4.778, 9.083], [7.96, 4.183, 8.222], [6.62, 8.665, 7.028], [8.118, 5.619, 3.218], [1.92, 10.433, 0.4], [1.637, 8.235, 4.388], [7.775, 7.98, 1.761], [9.792, 7.889, 4.763], [2.178, 3.736, 3.778], [9.014, 5.729, 6.126], [9.708, 1.035, 1.882], [6.304, 2.951, 1.903], [7.819, 3.191, 5.777]], "Si": [[7.653, 5.302, 9.353], [9.776, 2.216, 0.737], [7.566, 7.879, 8.108], [2.123, 5.362, 3.697], [5.209, 1.178, 9.317], [6.173, 9.418, 9.883], [6.848, 3.075, 0.381], [9.868, 7.11, 6.246], [5.981, 8.093, 5.661], [3.024, 2.855, 4.837], [7.002, 10.534, 4.1], [3.879, 6.966, 1.693], [0.185, 8.907, 4.229]], "Ta": [[7.253, 4.856, 6.554], [9.163, 2.105, 5.049], [4.552, 6.694, 9.049], [0.09, 10.47, 1.07], [3.793, 10.211, 0.986], [5.422, 1.616, 3.053], [2.491, 7.645, 6.038], [6.972, 7.15, 3.22], [1.331, 0.354, 6.275], [9.838, 5.002, 2.601], [8.947, 7.727, 0.228], [3.978, 3.471, 7.835]], "Ti": [[1.831, 1.275, 9.713]]}}, "run_times": ["a learned potential's quench at 7 K/ps in LAMMPS, 4 melts to a run, 4 runs (399 to 402 atoms): 2,807 to 2,983 s each on 4 vCPUs (AMD EPYC).", "a learned potential's quench of 6 small cells in LAMMPS (78 atoms): 239 s on 4 vCPUs (AMD EPYC).", "r²SCAN relaxation, 6 runs (78 to 81 atoms): 28 to 103 s each on 16 vCPUs (AMD EPYC, Intel Xeon).", "r²SCAN single point, 6 runs (78 to 81 atoms): 6 to 8 s each on 16 vCPUs (AMD EPYC, Intel Xeon).", "HSE06 single point, 6 runs (78 to 81 atoms): 15 to 23 s each on 16 vCPUs (AMD EPYC, Intel Xeon)."]}